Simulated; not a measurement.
{"series": "Selective deposition: HfCl₄ [hafnium tetrachloride] on a layer of each inhibitor on bare CoSi₂(111), ending in a Si–Co–Si trilayer", "what_changes": "the inhibitor", "about": "These values are gathered from the members' own records, and the series may have further members that aren't given here. A pair of members is compared in the methods that have both. The methods disagree on it if two put it in opposite orders, each by more than any stated margin, and it's otherwise too close to tell if one is within that margin. Signs are counted likewise. A percentage is null where the mean size is within the margin. Agreement between methods doesn't show that they're right.", "quantities": [{"quantity": "the whole precursor's adsorption energy on the full layer, in eV", "methods_and_checks": ["Plane-wave PAW DFT on slabs in the DFT code. Learned potentials proposed the structures, r²SCAN+rVV10 converged them, and any other method is a single point on those. Energies have no zero-point terms. Each member has the fastest of its searched reactions, by transition-state theory at 250 °C and 10 Pa, so the sort can change along the series. A product can fall back until its by-product leaves, or until a further step uses it up, which is assumed to take a second. An H atom that splits off an arriving molecule on a metal is assumed not to return. The layer is one packing in a small periodic cell, on an ideal slab, and a missing molecule repeats in every cell. A real layer has a range of gaps, and boundaries and dirt, and can spread aside to make room. A co-reactant can also change it, as by hydrolysing a silane's remaining ligands. So these numbers don't say whether a real film grows. No barrier in a layer has been checked against a measurement. Forty cases on layers were searched again, from another seed and with twice the effort. In r²SCAN+rVV10, 76 bound states moved by 0.06 eV on average (5% of the binding), and three were lower by 0.2 to 0.9 eV. 126 reactions' tops moved by 0.15 eV (13% of their mean distance from the gas's level): 12 were lower by 0.2 to 1.3 eV, and 14 higher by 0.2 to 1.0. So the fastest rate at 250 °C moved over a hundredfold on 17 of 75 faces. Both searches share their potentials and their rules for sites, and can miss the same path. These are calculated steps on ideal slabs, and no forecast of whether or where a film grows, even where the methods agree. A rule that we built on such steps called 22 of 50 published cases of selective deposition rightly (44%), where always saying “no selectivity” gets 25."], "members": [{"member": "SiMe₃(NMe₂) [(dimethylamino)trimethylsilane]", "r²SCAN+rVV10": -0.36, "rev-vdW-DF2": -0.32, "optB88-vdW": -0.49}, {"member": "aniline", "r²SCAN+rVV10": -0.7, "rev-vdW-DF2": -0.51, "optB88-vdW": -0.74}]}, {"quantity": "the energy of the fastest reaction's top on the full layer, from the reactants, in eV", "methods_and_checks": ["Plane-wave PAW DFT on slabs in the DFT code. Learned potentials proposed the structures, r²SCAN+rVV10 converged them, and any other method is a single point on those. Energies have no zero-point terms. Each member has the fastest of its searched reactions, by transition-state theory at 250 °C and 10 Pa, so the sort can change along the series. A product can fall back until its by-product leaves, or until a further step uses it up, which is assumed to take a second. An H atom that splits off an arriving molecule on a metal is assumed not to return. The layer is one packing in a small periodic cell, on an ideal slab, and a missing molecule repeats in every cell. A real layer has a range of gaps, and boundaries and dirt, and can spread aside to make room. A co-reactant can also change it, as by hydrolysing a silane's remaining ligands. So these numbers don't say whether a real film grows. No barrier in a layer has been checked against a measurement. Forty cases on layers were searched again, from another seed and with twice the effort. In r²SCAN+rVV10, 76 bound states moved by 0.06 eV on average (5% of the binding), and three were lower by 0.2 to 0.9 eV. 126 reactions' tops moved by 0.15 eV (13% of their mean distance from the gas's level): 12 were lower by 0.2 to 1.3 eV, and 14 higher by 0.2 to 1.0. So the fastest rate at 250 °C moved over a hundredfold on 17 of 75 faces. Both searches share their potentials and their rules for sites, and can miss the same path. These are calculated steps on ideal slabs, and no forecast of whether or where a film grows, even where the methods agree. A rule that we built on such steps called 22 of 50 published cases of selective deposition rightly (44%), where always saying “no selectivity” gets 25."], "members": [{"member": "SiMe₃(NMe₂) [(dimethylamino)trimethylsilane]", "note": "HfCl₄ → HfCl₃* + Cl*. Its top is a constrained structure, and no saddle. Somewhere on its path other bonds changed too, or an inhibitor was pushed up.", "r²SCAN+rVV10": 1.1, "rev-vdW-DF2": 1.41, "optB88-vdW": 1.2}, {"member": "aniline", "note": "[C₆H₅N]H* + HfCl₄ → [C₆H₅N]HfCl₃* + HCl, where the inhibitor's group is in square brackets. Its top is a constrained structure, and no saddle. The path was still rising at its top, so the true one may be higher, unless that rise was only the springs' strain. Somewhere on its path other bonds changed too, or an inhibitor was pushed up.", "r²SCAN+rVV10": 1.14, "rev-vdW-DF2": 1.1, "optB88-vdW": 0.83}]}, {"quantity": "the whole precursor's adsorption energy on the layer with one molecule missing, in eV", "methods_and_checks": ["Plane-wave PAW DFT on slabs in the DFT code. Learned potentials proposed the structures, r²SCAN+rVV10 converged them, and any other method is a single point on those. Energies have no zero-point terms. Each member has the fastest of its searched reactions, by transition-state theory at 250 °C and 10 Pa, so the sort can change along the series. A product can fall back until its by-product leaves, or until a further step uses it up, which is assumed to take a second. An H atom that splits off an arriving molecule on a metal is assumed not to return. The layer is one packing in a small periodic cell, on an ideal slab, and a missing molecule repeats in every cell. A real layer has a range of gaps, and boundaries and dirt, and can spread aside to make room. A co-reactant can also change it, as by hydrolysing a silane's remaining ligands. So these numbers don't say whether a real film grows. No barrier in a layer has been checked against a measurement. Forty cases on layers were searched again, from another seed and with twice the effort. In r²SCAN+rVV10, 76 bound states moved by 0.06 eV on average (5% of the binding), and three were lower by 0.2 to 0.9 eV. 126 reactions' tops moved by 0.15 eV (13% of their mean distance from the gas's level): 12 were lower by 0.2 to 1.3 eV, and 14 higher by 0.2 to 1.0. So the fastest rate at 250 °C moved over a hundredfold on 17 of 75 faces. Both searches share their potentials and their rules for sites, and can miss the same path. These are calculated steps on ideal slabs, and no forecast of whether or where a film grows, even where the methods agree. A rule that we built on such steps called 22 of 50 published cases of selective deposition rightly (44%), where always saying “no selectivity” gets 25."], "members": [{"member": "SiMe₃(NMe₂) [(dimethylamino)trimethylsilane]", "note": "No sound bound state of the whole precursor was found."}, {"member": "aniline", "r²SCAN+rVV10": -1.32, "rev-vdW-DF2": -1.03, "optB88-vdW": -1.19}]}, {"quantity": "the energy of the fastest reaction's top on the layer with one molecule missing, from the reactants, in eV", "methods_and_checks": ["Plane-wave PAW DFT on slabs in the DFT code. Learned potentials proposed the structures, r²SCAN+rVV10 converged them, and any other method is a single point on those. Energies have no zero-point terms. Each member has the fastest of its searched reactions, by transition-state theory at 250 °C and 10 Pa, so the sort can change along the series. A product can fall back until its by-product leaves, or until a further step uses it up, which is assumed to take a second. An H atom that splits off an arriving molecule on a metal is assumed not to return. The layer is one packing in a small periodic cell, on an ideal slab, and a missing molecule repeats in every cell. A real layer has a range of gaps, and boundaries and dirt, and can spread aside to make room. A co-reactant can also change it, as by hydrolysing a silane's remaining ligands. So these numbers don't say whether a real film grows. No barrier in a layer has been checked against a measurement. Forty cases on layers were searched again, from another seed and with twice the effort. In r²SCAN+rVV10, 76 bound states moved by 0.06 eV on average (5% of the binding), and three were lower by 0.2 to 0.9 eV. 126 reactions' tops moved by 0.15 eV (13% of their mean distance from the gas's level): 12 were lower by 0.2 to 1.3 eV, and 14 higher by 0.2 to 1.0. So the fastest rate at 250 °C moved over a hundredfold on 17 of 75 faces. Both searches share their potentials and their rules for sites, and can miss the same path. These are calculated steps on ideal slabs, and no forecast of whether or where a film grows, even where the methods agree. A rule that we built on such steps called 22 of 50 published cases of selective deposition rightly (44%), where always saying “no selectivity” gets 25."], "members": [{"member": "SiMe₃(NMe₂) [(dimethylamino)trimethylsilane]", "note": "HfCl₄ → HfCl₃* + Cl*. Its top is a constrained structure, and no saddle.", "r²SCAN+rVV10": -0.47, "rev-vdW-DF2": -0.4, "optB88-vdW": -0.66}, {"member": "aniline", "note": "HfCl₄ → HfCl₃* + Cl*.", "r²SCAN+rVV10": -1.07, "rev-vdW-DF2": -0.87, "optB88-vdW": -1.04}]}]}